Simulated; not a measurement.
{"reaction": "MoCl5 + SiH2Cl2 → MoHCl4 + SiHCl3", "what": "Exchange of ligands in the gas: Cl on Mo changes places with H on the Si of SiH2Cl2.", "about": "One reaction of two uncharged molecules in the gas. The first is a precursor for atomic layer or chemical vapour deposition, a fragment of one or the product of its earlier exchanges, and the other a co-reactant, etchant, by-product or radical that it may meet. Such reactions run where doses overlap, and are only analogues of those on a surface. The reaction was listed by rule, so the same pair may react faster in another way, and its molecules may never have been made. Each is taken as a monomer, though some, such as BH3 and many of Al's, dimerise. Formulas show which atoms are joined, and no multiple bonds.", "method": {"program": "PySCF 2.15.1, in Gaussian basis sets with density fitting. Elements beyond Kr have scalar-relativistic core potentials, and lighter ones no relativity.", "search": "The learned potential OrbMol-v2 searched each molecule's shapes, conformers and spins. It sought the path from random guesses with the bonds half made, and by drawing the free molecules together, and followed each saddle down on both sides. Isomers of one complex are taken to interconvert freely.", "structures": "The lowest few forms of each molecule and the lowest path's saddles were relaxed in ωB97X-D3(BJ), in def2-TZVP with def2-SVP on C and H. So were that path's intermediates, and the reactants' complex and the deepest one where the potential binds them by over 34 kJ/mol, in one whole spin. That functional also gave the harmonic vibrations (by finite differences), the dipoles, the Mayer bond orders and the Hirshfeld charges, whose free atoms are spherical, spin-restricted Hartree–Fock ones. A structure that is marked as repeated is ωB97X-V's instead, as are its vibrations.", "energies": "Single points on those structures in def2-TZVPD, with no counterpoise correction. ωB97M-V is the main method, and each molecule has the spin that is lowest in it. Open shells are unrestricted, and so is a singlet saddle, pair's complex or molecule with a partly filled d shell, where ωB97X-D3(BJ) finds that lower. Those states were tested for stability only in that functional, from which the others start. The d⁰ molecules of Cr, Ru and Os were tested too, unless a doubt says otherwise, but are taken as open shells only where all four functionals prefer that by 8 kJ/mol or more, since exact exchange favours it. Other singlet molecules are restricted and untested. r²SCAN has no exact exchange, and usually puts barriers too low. Spin–orbit coupling is left out, but for the levels of free O, OH and halogen atoms, which are from separate first-order PBE0 runs in our DFT code.", "CCSD(T)": "On restricted Hartree–Fock orbitals with a frozen core, in def2-TZVPP, plus MP2's change on going to def2-QZVPP. It isn't extrapolated to a complete basis. Transition metals' outer s and p shells, and the d shells of Ga to Br and In to I, are correlated in these valence bases with no counterpoise correction, which overbinds their saddles and complexes (by up to 26 kJ/mol, or 39%, in a few tests in MP2).", "thermal_terms": "Ideal gases at 1 bar, of rigid rotors with unscaled harmonic vibrations, each in one conformer. The entropy of modes under about 100 cm⁻¹ is damped by Grimme's formula. All the methods share these terms.", "rates": "Transition-state theory from the free reactants over each saddle, with Eckart's tunnelling. That is in series with their meeting, as hard spheres 5 Å across, and with the products' parting, by detailed balance with such a meeting (or for a single product, with its falling apart at kT/h). They're forward rates, in the limit of high pressure, with any complex in a steady state. An error of 10 kJ/mol changes one eightfold at 300 °C. The shared entropies' error can be tenfold too, and isn't in the spread."}, "known_errors": ["Against measurements on small molecules, ωB97M-V missed three of our five marks. Its reaction enthalpies are off by 7 kJ/mol on average (8%) in 27 cases with no transition metal, which passed, and by 20 (24%) in 14 with one, which missed. Its 16 rates of abstraction are off threefold on average, which passed. Its 12 other rates are off twentyfold, and their changes between like cases by 106%, which missed. The worst are its only two of transition metals: Ti(NMe2)4 with NH3 is ten million times too slow, for no known reason, and Fe(CO)4 with H2, which changes spin, 20,000 times too fast. Its 20 activation energies are off by 7 kJ/mol (42%), which missed. In that order CCSD(T), which lacks that Ti case, is off by 6%, 16%, elevenfold, eightfold and 21%. Four more cases have no calculated rate. Nearly all the rates are of silanes and germanes, and none is of Mo, W, Ru, Rh or Ir, nor of an exchange between centres, a silylation, an addition to an oxo or a transfer of O.", "In 47 random cases with a rate, most of them small, a separate search from other random starts gave one over ten times higher in 1 (2%), by 300,000 times, and over ten times lower in 2.", "DFT refines only the potential's lowest saddle for a stage, unless that fails. "], "molecules": {"MoCl5": {"spin": "doublet", "reacting_bonds": ["Mo–Cl 2.28 Å, order 1.13"], "charges_e": ["Mo +0.65"], "dipole_D": 1.23, "symmetry_number": 2}, "SiH2Cl2": {"spin": "singlet", "reacting_bonds": ["Si–H 1.47 Å, order 0.94"], "charges_e": ["Si +0.35"], "dipole_D": 1.23, "symmetry_number": 2}, "MoHCl4": {"spin": "doublet", "reacting_bonds": ["Mo–H 1.64 Å, order 0.92"], "charges_e": ["Mo +0.61"], "dipole_D": 0.03, "symmetry_number": 2}, "SiHCl3": {"spin": "singlet", "reacting_bonds": ["Si–Cl 2.03 Å, order 1.22"], "charges_e": ["Si +0.35"], "dipole_D": 0.83, "symmetry_number": 3}}, "reaction_enthalpy_at_298_K_kJ_mol": {"ωB97M-V": -49.0, "PW6B95-D3(BJ)": -32.8, "PBE0-D3(BJ)": -36.6, "r²SCAN-D4": -26.0, "CCSD(T)": -36.4, "range": "23.0 kJ/mol, 64% of their mean size", "signs": "agree"}, "of_which_zero_point_kJ_mol": 0.1, "reaction_entropy_at_298_K_J_mol_K": 8.7, "ωB97M-V_reaction_free_energy_at_1_bar_kJ_mol": {"100 °C": -52.1, "200 °C": -52.7, "300 °C": -53.3, "400 °C": -53.8}, "paths": [{"whole_spin": "doublet", "tries": 192, "path": "The lowest found. A lower one may exist.", "stages": [{"repeated": "So it was repeated in ωB97X-V, which gave any structure and vibrations here. ", "saddle_between": "the reactants' complex and the products' complex, by descents in DFT", "imaginary_mode_cm-1": "102i", "enthalpy_over_the_free_reactants_at_298_K_kJ_mol": {"ωB97M-V": 43.8, "PW6B95-D3(BJ)": 36.0, "PBE0-D3(BJ)": 33.9, "r²SCAN-D4": 41.6, "range": "9.9 kJ/mol, 25% of their mean size", "signs": "agree"}, "of_which_zero_point_kJ_mol": 2.8, "entropy_at_298_K_J_mol_K": -181.1, "parting": ["Mo–Cl 2.52 Å, order 0.64", "Si–H 1.62 Å, order 0.45"], "forming": ["Mo–H 1.79 Å, order 0.47", "Si–Cl 2.40 Å, order 0.57"], "other_bonds_between_the_two": ["Mo–Si 3.13 Å, order 0.21"], "charge_on_the_first_reactants_atoms_e": 0.03, "spin_on_them": 1.01, "structure_Å": "Mo 0.00 0.00 0.00; Cl -0.17 1.76 -1.41; Cl -0.47 -1.36 -1.71; Cl 2.16 -0.31 0.30; Cl -1.00 -1.51 1.40; Cl 0.27 1.56 1.95; Cl -3.93 0.68 1.13; Si -2.12 1.48 1.76; H -1.55 0.81 0.39; H -2.09 1.05 3.16; Cl -2.27 3.46 1.37"}]}], "rates": {"°C": [100, 200, 300, 400], "log10_rate_constant_cm3_per_molecule_and_s": {"ωB97M-V": [-22.1, -20.7, -19.8, -19.1], "PW6B95-D3(BJ)": [-21.0, -19.8, -19.0, -18.5], "PBE0-D3(BJ)": [-20.7, -19.6, -18.9, -18.3], "r²SCAN-D4": [-21.8, -20.5, -19.6, -18.9], "range": [1.4, 1.1, 0.9, 0.8]}, "ωB97M-V_log10_chance_per_collision": [-12.5, -11.2, -10.3, -9.6], "ωB97M-V_limited_at_300_°C_by": "a saddle", "ωB97M-V_tunnelling_factor_at_the_highest_saddle": [1.0, 1.0, 1.0, 1.0]}, "run_times": ["search over shapes, conformers and spins, with the learned potential OrbMol-v2, 4 runs (5 to 6 atoms): 13 to 19 s each on 4 vCPUs (AMD EPYC, Intel Xeon).", "ωB97X-D3(BJ) relaxations and vibrations, and single points in four functionals, in PySCF, 2 runs (6 atoms): 811 to 1,621 s each on 16 vCPUs (AMD EPYC).", "ωB97X-D3(BJ) relaxations and vibrations, and single points in four functionals, in PySCF (5 atoms): 66 s on 4 vCPUs (AMD EPYC).", "ωB97X-D3(BJ) relaxations and vibrations, and single points in four functionals, in PySCF (5 atoms): 83 s on 8 vCPUs (Intel Xeon).", "search for a reaction's path, with the learned potential OrbMol-v2, 2 runs (11 atoms): 168 to 416 s each on 16 vCPUs (AMD EPYC, Intel Xeon).", "ωB97X-D3(BJ) saddle search and vibrations, and single points in four functionals, in PySCF (11 atoms): 5,592 s on 16 vCPUs (AMD EPYC).", "ωB97X-V saddle search and vibrations, and single points in four functionals, in PySCF (11 atoms): 5,995 s on 32 vCPUs (Intel Xeon).", "CCSD(T) in a triple-zeta basis, and MP2 in that and a quadruple-zeta one, in PySCF, 2 runs (6 atoms): 1,806 to 2,445 s each on 16 vCPUs (AMD EPYC).", "CCSD(T) in a triple-zeta basis, and MP2 in that and a quadruple-zeta one, in PySCF, 2 runs (5 atoms): 63 to 143 s each on 4 vCPUs (AMD EPYC)."]}